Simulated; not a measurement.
{"formula": "Ba7Rh(BO3)6", "space_group": "R-3", "property": "effective masses", "method": {"name": "r²SCAN without spin–orbit coupling or phonons, as the bare bands' conductivity masses, averaged over each edge's carriers at 300 K", "program": "The DFT code and BoltzTraP2 26.3.1", "known_error": "We have no test on magnets or on bands as narrow as its electrons' and holes', whose masses depend strongly on the functional, and whose real carriers often hop as small polarons."}, "notes": ["A carrier's mass is the harmonic mean over directions.", "The distance to the next band is the least at one k-point, among the states within 0.1 eV of the edge.", "The masses are averaged over magnetic domains.", "A density-of-states mass is that of one band with both spins which would hold as many carriers.", "The moments are held in their order, which a real crystal may have lost at 300 K. Another order, even of nearly the same energy, can halve or double a heavy mass.", "Coordinates of k are in the reciprocal axes of the conventional cell.", "The remaining notes are on the crystal's structure and ground state.", "r²SCAN can choose the wrong magnetic order, or give one to a crystal that really has none."], "caution": "Some of these results are doubtful; see the notes after them.", "structure": {"cell": {"a": 13.04, "c": 9.56}, "sites": [["Ba", "3a", 0, 0, 0], ["Ba", "18f", 0.0374, 0.4688, 0.2999], ["Rh", "3b", 0, 0, 0.5], ["B", "18f", 0.0575, 0.1885, 0.2538], ["O", "18f", 0.0086, 0.2535, 0.2058], ["O", "18f", 0.0313, 0.1474, 0.3937], ["O", "18f", 0.035, 0.8653, 0.1772]], "relaxed_in": "r²SCAN", "starting_structure": "a guess, made by putting other elements into another crystal's structure, and relaxing or resizing it with learned potentials"}, "values": {"electron_mass_mₑ": 31, "electron_density_of_states_mass_mₑ": 10, "effective_density_of_conduction_states_at_300_K_per_cm3": 8.5e+20, "conduction_bottom_at": "near k = (1, −0.87, 0.15)", "distance_to_the_next_conduction_band_of_its_spin_eV": 2.31, "distance_to_the_conduction_bottom_of_the_other_spin_eV": 2.08, "hole_mass_mₑ": 31, "hole_masses_by_direction_mₑ": {"in the ab plane": 43, "along c": 20}, "hole_density_of_states_mass_mₑ": 8.1, "effective_density_of_valence_states_at_300_K_per_cm3": 5.8e+20, "valence_top_at": "zone-boundary point k = (0.5, 0, 0.5)", "distance_to_the_next_valence_band_of_its_spin_eV": 0.16, "distance_to_the_valence_top_of_the_other_spin_eV": 0.16}, "ground_state": {"method": "r²SCAN", "program": "dft", "energy_above_hull_meV_per_atom": 0, "magnetic_order": "ferromagnetic", "kind_of_order_is_decided_in_this_method": false}, "notes_on_the_results": {"notes": ["HSE06 puts the conduction bottom at zone-boundary point k = (0, 1, 0.5), so the electrons' masses may differ from these.", "The gap of these bands, 0.45 eV, is well under HSE06's, 1.76, but HSE06 can overstate the gaps of such compounds, so either may be the nearer.", "The real crystal may be a metal, without these band edges.", "The remaining notes are on the crystal's structure and ground state.", "The magnetic order is undecided, since the lowest states are too close to rank with confidence. The spins lie 8.1 Å or more apart and hardly couple, so they would be paramagnetic at all but the lowest temperatures.", "A distortion to a lower symmetry strains the crystal by up to 0.7% and shifts atoms by up to 0.05 Å, which is averaged out in the structure that is given.", "Without a U, the gap in r²SCAN of a compound with moments on an open d shell can be several times too narrow.", "The ground state leaves out spin–orbit coupling, which is strong on Rh, and can change or remove the moments, and with them the order and any gap."]}, "run_times": {"this_property": ["r²SCAN single point with band energies, 5 runs (32 atoms, 96 k-points, spin-polarised): from 43 s (bands at 1 k-point) to 2.3 min (bands at 320 k-points) on 16 vCPUs (AMD EPYC), summing to 7.6 min.", "BoltzTraP2, band interpolation and Boltzmann transport (32 atoms, 11 bands, 153 irreducible k-points): 4 s on 4 vCPUs (AMD EPYC).", "Together these used 2.0 vCPU-hours."]}}